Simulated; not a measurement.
{"material": "amorphous Si₆₉Sr₁₈Y₁₃ oxynitride with 5% N", "family": "silicate, aluminate and oxynitride glasses", "design": {"Al": 0, "Mg": 0, "Sr": 18, "La": 0, "Y": 13, "Sc": 0, "Ta": 0, "Ti": 0, "nitrogen": 5}, "nominal_atomic_percent": {"Si": 25.44, "Sr": 6.64, "Y": 4.79, "O": 59.97, "N": 3.16}, "method": "One small cell of this glass, which a learned potential quenched from the melt. r²SCAN in the DFT code relaxed the atoms without spin, in a cell whose volume the potential had set, and HSE06 was run on the result. A gap lies between a cell's highest filled and lowest empty levels at Γ, so tail and defect states count. The formation energy is from the elements' crystals and O₂ and N₂ molecules, with no correction. The quench is many orders of magnitude faster than any real melt's, and the glass has no hydrogen or pores, so a deposited film may be denser or lighter. This composition may crystallise, unmix or lose nitrogen when it is really melted.", "check_against_measurements": "None of these values has been checked against measurements.", "atoms_in_the_cell": {"N": 2, "O": 48, "Si": 20, "Sr": 5, "Y": 4}, "shows_crystalline_order": false, "formation_energy_ev_per_atom": -3.02, "r2scan_gap_ev": 3.371, "hse06_gap_ev": 4.336, "relaxation": {"converged": true, "steps": 9, "energy_change_ev": -0.121, "largest_force_left_ev_per_angstrom": 0.039}, "structure_from_the_learned_potential": {"cubic_cell_side_angstrom": 10.451, "positions_angstrom": {"N": [[1.21, 0.901, 2.573], [8.434, 6.978, 2.026]], "O": [[6.573, 1.222, 2.326], [9.859, 3.662, 9.372], [0.462, 7.004, 3.05], [7.633, 1.253, 8.029], [0.423, 3.067, 1.396], [4.222, 4.851, 0.911], [8.16, 8.246, 5.359], [9.173, 1.141, 1.117], [4.191, 4.721, 8.745], [5.703, 4.777, 6.533], [2.78, 0.491, 8.362], [10.04, 6.392, 5.442], [1.961, 7.39, 5.003], [6.34, 8.79, 2.782], [4.566, 7.644, 4.84], [2.415, 9.253, 10.244], [8.868, 9.461, 3.04], [7.988, 0.428, 5.044], [1.329, 4.788, 4.238], [5.313, 10.437, 7.415], [7.65, 9.106, 0.631], [3.812, 1.731, 1.569], [5.427, 4.636, 3.713], [8.674, 2.367, 3.288], [2.731, 7.877, 1.987], [1.943, 4.177, 10.031], [7.578, 5.57, 4.935], [0.379, 9.781, 8.461], [5.749, 0.717, 9.905], [8.353, 6.366, 7.357], [0.043, 9.682, 5.018], [2.679, 6.626, 10.047], [3.604, 3.358, 6.487], [6.723, 2.883, 5.038], [10.363, 5.442, 0.846], [9.305, 2.724, 5.662], [3.581, 0.733, 5.868], [3.007, 2.387, 3.988], [3.362, 6.057, 6.698], [3.312, 8.754, 6.874], [1.032, 1.068, 10.247], [3.568, 10.256, 3.226], [5.186, 8.289, 0.204], [0.432, 7.852, 0.662], [1.335, 2.141, 5.936], [7.35, 3.269, 1.054], [7.257, 6.764, 9.785], [7.015, 9.13, 8.699]], "Si": [[4.178, 4.73, 7.12], [8.479, 6.638, 5.804], [2.889, 2.195, 5.651], [2.883, 1.223, 2.785], [3.716, 10.293, 7.239], [6.345, 4.509, 5.031], [8.954, 9.541, 4.674], [6.502, 0.279, 8.566], [0.394, 4.1, 0.09], [3.281, 5.094, 10.076], [8.116, 2.076, 4.842], [2.111, 7.831, 0.518], [0.336, 1.434, 1.215], [7.938, 1.967, 1.82], [3.383, 7.445, 5.872], [10.004, 6.778, 1.667], [1.609, 10.303, 9.314], [7.833, 8.5, 2.168], [6.658, 8.203, 10.044], [0.842, 6.266, 4.474]], "Sr": [[7.558, 4.563, 9.009], [4.898, 6.812, 2.517], [9.993, 1.696, 7.78], [5.639, 9.802, 4.862], [9.337, 7.967, 8.862]], "Y": [[5.17, 10.24, 1.276], [1.52, 9.134, 3.446], [5.311, 3.295, 1.959], [0.459, 2.868, 4.062]]}}, "structure_relaxed_by_dft": {"cubic_cell_side_angstrom": 10.451, "positions_angstrom": {"N": [[1.194, 0.906, 2.581], [8.436, 6.986, 2.062]], "O": [[6.579, 1.222, 2.278], [9.885, 3.683, 9.374], [0.483, 7.0, 3.038], [7.642, 1.235, 8.033], [0.448, 3.086, 1.402], [4.278, 4.865, 0.85], [8.138, 8.239, 5.345], [9.192, 1.172, 1.082], [4.185, 4.762, 8.713], [5.645, 4.809, 6.472], [2.814, 0.489, 8.394], [10.012, 6.392, 5.402], [1.947, 7.4, 4.986], [6.345, 8.766, 2.82], [4.578, 7.592, 4.853], [2.433, 9.274, 10.272], [8.895, 9.468, 3.043], [7.958, 0.418, 5.039], [1.324, 4.79, 4.25], [5.327, 10.382, 7.435], [7.616, 9.135, 0.668], [3.815, 1.682, 1.612], [5.42, 4.599, 3.671], [8.667, 2.351, 3.287], [2.767, 7.901, 1.994], [1.965, 4.184, 10.042], [7.552, 5.555, 4.902], [0.406, 9.801, 8.467], [5.751, 0.71, 9.913], [8.325, 6.355, 7.322], [0.015, 9.676, 5.057], [2.668, 6.639, 10.053], [3.535, 3.39, 6.499], [6.72, 2.877, 5.051], [10.384, 5.463, 0.837], [9.29, 2.695, 5.661], [3.599, 0.77, 5.916], [2.991, 2.377, 4.012], [3.301, 6.076, 6.698], [3.298, 8.776, 6.835], [1.056, 1.095, 10.245], [3.495, 10.23, 3.319], [5.221, 8.242, 0.207], [0.446, 7.889, 0.691], [1.31, 2.111, 5.947], [7.377, 3.277, 1.043], [7.356, 6.771, 9.811], [7.053, 9.124, 8.721]], "Si": [[4.142, 4.758, 7.091], [8.45, 6.621, 5.773], [2.861, 2.194, 5.666], [2.873, 1.199, 2.823], [3.732, 10.291, 7.256], [6.324, 4.497, 4.999], [8.938, 9.537, 4.677], [6.523, 0.259, 8.58], [0.412, 4.114, 0.097], [3.287, 5.119, 10.055], [8.101, 2.06, 4.834], [2.125, 7.848, 0.537], [0.352, 1.459, 1.21], [7.951, 1.967, 1.803], [3.365, 7.453, 5.851], [9.999, 6.796, 1.664], [1.625, 10.312, 9.328], [7.836, 8.512, 2.184], [6.704, 8.186, 10.054], [0.837, 6.27, 4.459]], "Sr": [[7.598, 4.579, 9.056], [4.924, 6.791, 2.493], [9.988, 1.706, 7.799], [5.626, 9.761, 4.869], [9.356, 7.976, 8.772]], "Y": [[5.185, 10.196, 1.255], [1.429, 9.14, 3.419], [5.321, 3.264, 1.906], [0.427, 2.872, 4.092]]}}, "run_times": ["a learned potential's quench at 7 K/ps in LAMMPS, 4 melts to a run, 4 runs (399 to 401 atoms): 3,774 to 4,177 s each on 4 vCPUs (AMD EPYC).", "a learned potential's quench of 6 small cells in LAMMPS (79 atoms): 237 s on 4 vCPUs (AMD EPYC).", "r²SCAN relaxation, 6 runs (79 to 81 atoms): 29 to 76 s each on 16 vCPUs (AMD EPYC).", "r²SCAN single point, 6 runs (79 to 81 atoms): 6 to 17 s each on 16 vCPUs (AMD EPYC, Intel Xeon).", "HSE06 single point, 6 runs (79 to 81 atoms): 12 to 36 s each on 16 vCPUs (AMD EPYC, Intel Xeon)."]}